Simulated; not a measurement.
{"subject": "Segregation of Ti to the Σ5 (210)[001] symmetric tilt boundary of Cu (fcc)", "series": ["Guests at the Σ5 (210)[001] symmetric tilt boundary of Cu (fcc), in which the guest changes", "Ti at the grain boundaries of Cu (fcc), in which the boundary changes", "Ti at the Σ5 (210)[001] symmetric tilt boundary of fcc metals, in which the host changes"], "method": "Plane-wave PAW r²SCAN, at a cutoff of 450 eV, with no spin–orbit coupling, zero-point energy or entropy. The periodic cell has 180 sites and one guest for every 0.86 nm² of the boundary, 8.8 Å from its images. Its size is fixed, and its second boundary, whose atoms are held, is 12.3 Å away. The learned potential PET-MAD proposed forms at the boundary from 20 starts. r²SCAN relaxed 6 of those forms, mostly the likeliest to be lowest. The perfect crystal, in a cell of 108 sites, was searched likewise. The starts had the guest both on sites and in holes, and an atom that it replaces goes to the perfect crystal. A guest beside a vacancy wasn't tried, and a large one may lie lower there. Relaxations ran to 0.015 eV/Å, looser than the program's default, on 4 k-points with a Gaussian smearing of 0.25 eV. Each energy is a single point on 27 k-points, at a smearing of 0.15 eV, with a search for lower electronic states, extrapolated to no smearing. In those the program solves a few k-points and interpolates to the rest, which isn't its default, and the search's trials take a coarser mesh. The other cells' meshes are about as dense. The other methods are such single points on r²SCAN's lowest structures, scaled to their own volume of Cu: PBEsol (360 eV, lengths × 0.9964) and RPBE (360 eV, lengths × 1.0269). Neighbours are an element's atoms up to 1.25 times as far as its nearest. A segregation energy is a form's energy less that of the guest's lowest form in the perfect crystal, so a negative one means that the boundary binds it. Whether the guest would dissolve or precipitate isn't tested.", "known_errors": "In our tests on 14 cases in metals, twice the area moved the lowest segregation energy by 0.04 eV on average (6% of the mean size, and at most 0.20 eV), and the change in the work of separation by 0.05 eV on average (5% of the mean size, and at most 0.39 eV). Harder searches on other potentials found a form over 0.05 eV lower, in the bulk or at the boundary, in none of 40 random cases, and on the faces in 1 of 40.", "lab_check": "This sort missed its lab check, of segregation energies in metals. Differences between guests' enthalpies in one metal were off by 0.43 eV, or 139% of their measured size. The median of three of our higher-energy boundaries stood for a polycrystal. Ours is the lowest site's energy at 0 K, while a measurement is made hot, and averages over many sites.", "clean_boundary": {"method": "r²SCAN", "crystal": "fcc", "sigma": 5, "disorientation_deg": 36.87, "energy_J_m2": 0.999, "excess_volume_A": 0.35, "work_of_separation_J_m2": 2.86, "roomiest_hole_radius_A": 2.02, "roomiest_hole_radius_in_the_bulk_A": 1.79, "repeat_in_coincidence_cells": 1, "found_by": "A search of 1,082 trials on interatomic potentials, ranked by the learned PET-MAD, varied the grains' slide, the boundary's number of atoms and its repeat, at the crystal's composition. r²SCAN relaxed the lowest candidates, and this is the lowest of those that ended soundly, or the simplest that ties with it."}, "in_the_perfect_crystal": [{"form": "in place of Cu", "r²SCAN": {"site_without_the_guest": {"neighbours": "12 Cu at a mean 2.53 Å", "Voronoi_volume_A3": 11.4}, "guest_to_neighbours_A": {"Cu": [2.57, 2.57, 2.57, 2.57, 2.57, 2.57, 2.57, 2.57, 2.57, 2.57, 2.57, 2.57]}, "guest_Voronoi_volume_A3": 12.0, "largest_move_of_the_host_A": 0.04, "guest_Bader_charge_e": 1.39}}], "at_the_boundary": [{"form": "in place of Cu, 1.7 Å from the plane", "such_places_per_nm2": 13.99, "r²SCAN": {"site_without_the_guest": {"neighbours": "11 Cu at a mean 2.55 Å", "Voronoi_volume_A3": 12.5}, "guest_off_that_site_A": 0.42, "guest_to_neighbours_A": {"Cu": [2.5, 2.51, 2.57, 2.62, 2.63, 2.65, 2.73, 2.73, 2.81, 2.82, 2.93, 3.0]}, "guest_Voronoi_volume_A3": 13.9, "largest_move_of_the_host_A": 0.3, "guest_Bader_charge_e": 1.43, "segregation_energy_eV": -0.39}}, {"form": "in place of Cu, on the plane (the roomiest site)", "such_places_per_nm2": 7.0, "r²SCAN": {"site_without_the_guest": {"neighbours": "12 Cu at a mean 2.63 Å", "Voronoi_volume_A3": 13.3}, "guest_to_neighbours_A": {"Cu": [2.63, 2.64, 2.65, 2.65, 2.68, 2.68, 2.68, 2.68, 2.68, 2.68, 2.74, 2.74]}, "guest_Voronoi_volume_A3": 14.0, "largest_move_of_the_host_A": 0.1, "guest_Bader_charge_e": 1.42, "segregation_energy_eV": -0.36}}, {"form": "in place of Cu, 2.6 Å from the plane", "such_places_per_nm2": 13.99, "r²SCAN": {"site_without_the_guest": {"neighbours": "12 Cu at a mean 2.53 Å", "Voronoi_volume_A3": 11.5}, "guest_to_neighbours_A": {"Cu": [2.51, 2.51, 2.56, 2.57, 2.58, 2.59, 2.59, 2.61, 2.62, 2.62, 2.62, 2.65]}, "guest_Voronoi_volume_A3": 12.2, "largest_move_of_the_host_A": 0.1, "guest_Bader_charge_e": 1.39, "segregation_energy_eV": -0.15}}, {"form": "on a site of Cu, whose atom it has pushed into a hole, on the plane", "such_places_per_nm2": 7.0, "r²SCAN": {"site_without_the_guest": {"neighbours": "12 Cu at a mean 2.63 Å", "Voronoi_volume_A3": 13.3}, "guest_to_neighbours_A": {"Cu": [2.53, 2.64, 2.64, 2.66, 2.66, 2.66, 2.66, 2.73, 2.73, 2.74, 2.74, 2.76, 2.77]}, "guest_Voronoi_volume_A3": 13.6, "largest_move_of_the_host_but_for_the_pushed_atom_A": 0.43, "guest_Bader_charge_e": 1.42, "segregation_energy_eV": -0.04}}, {"form": "in place of Cu, 3.4 Å from the plane (the tightest site)", "such_places_per_nm2": 13.99, "r²SCAN": {"site_without_the_guest": {"neighbours": "12 Cu at a mean 2.53 Å", "Voronoi_volume_A3": 11.4}, "guest_to_neighbours_A": {"Cu": [2.47, 2.55, 2.55, 2.55, 2.56, 2.56, 2.57, 2.57, 2.6, 2.61, 2.63, 2.64]}, "guest_Voronoi_volume_A3": 12.0, "largest_move_of_the_host_A": 0.12, "guest_Bader_charge_e": 1.38, "segregation_energy_eV": 0.01}}, {"form": "in place of Cu, 1.1 Å from the plane", "such_places_per_nm2": 13.99, "r²SCAN": {"site_without_the_guest": {"neighbours": "10 Cu at a mean 2.49 Å", "Voronoi_volume_A3": 11.8}, "guest_to_neighbours_A": {"Cu": [2.31, 2.51, 2.52, 2.55, 2.58, 2.58, 2.62, 2.63, 2.73, 2.73]}, "guest_Voronoi_volume_A3": 13.2, "largest_move_of_the_host_A": 0.38, "guest_Bader_charge_e": 1.36, "segregation_energy_eV": 0.09}}], "lowest_form": {"segregation_energy_eV": {"r²SCAN": -0.39, "PBEsol": -0.39, "RPBE": -0.29}, "agreement": "The methods agree on the sign. In r²SCAN, PBEsol and RPBE the boundary binds the guest. They span 0.10 eV, or 26% of the largest."}, "cohesion": {"method": "The cell is parted at the weakest cut that was found for the clean boundary (others may be as weak) by 13 Å of vacuum, with a dipole correction, and relaxed. The change in the work of separation is the guest's energy on the faces less that in its lowest form at the boundary (Rice and Wang's measure), so a positive one strengthens it and a negative one embrittles it. This is ideal brittle parting, with no plasticity, and it matters only as far as the guest gathers there. r²SCAN relaxed 3 of the potential's forms on the faces.", "lab_check": "This sort passed its lab check, of the sign of a guest's effect on cohesion in metals. Most of those measurements are loose, and the size of the change is unchecked.", "with_the_guest_in_its_lowest_form_on_or_just_under_either_face": {"form": "in place of Cu, 2.2 Å beneath the outermost plane of a face", "r²SCAN": {"site_without_the_guest": {"neighbours": "12 Cu at a mean 2.52 Å", "Voronoi_volume_A3": 11.3}, "guest_to_neighbours_A": {"Cu": [2.43, 2.56, 2.56, 2.57, 2.58, 2.58, 2.58, 2.59, 2.59, 2.59, 2.6, 2.6]}, "guest_Voronoi_volume_A3": 12.0, "largest_move_of_the_host_A": 0.13, "guest_Bader_charge_e": 1.39, "change_in_work_function_eV": -0.03, "segregation_energy_eV": -0.31}, "change_in_work_of_separation_eV_per_guest": {"r²SCAN": 0.08, "PBEsol": 0.08, "RPBE": 0.0}, "at_this_coverage": {"r²SCAN": {"J_m2": 0.01, "percent_of_the_clean_work": 0.5}}, "agreement": "In r²SCAN and PBEsol it raises the work of separation of the boundary. In RPBE the value is within 0.05 eV of zero. They span 0.08 eV, or 100% of the largest."}, "with_the_guest_left_where_that_cut_finds_it": "That cut misses the guest, which stays 1.3 Å under a face."}, "structure": {"about": "The lowest form at the boundary, relaxed in r²SCAN, in Å, from the guest outwards. The boundary is normal to z.", "cell": [[10.727, 0.0, 0.0], [3.576, 7.995, 0.0], [0.0, 0.0, 24.686]], "atoms": "Ti 0.00 0.00 0.00; Cu -1.91 -1.61 0.15; Cu 1.94 -1.58 0.15; Cu -0.01 2.56 0.19; Cu -1.86 1.20 1.39; Cu 1.88 1.21 1.38; Cu 0.01 -2.35 -1.24; Cu -1.77 1.68 -1.23; Cu 1.79 1.67 -1.22; Cu -1.77 -0.68 -2.06; Cu 1.80 -0.68 -2.07; Cu 0.01 0.89 -2.79; Cu 0.01 0.35 2.98; Cu 0.03 -2.86 1.30; Cu -1.75 -1.22 2.38; Cu 1.78 -1.21 2.39; Cu -3.55 0.13 -0.32; Cu 3.58 0.14 -0.33; Cu 0.01 2.72 2.46; Cu 0.00 3.31 -2.09; Cu 0.01 -1.48 -3.64; Cu 1.82 -3.91 -0.39; Cu -1.78 -3.93 -0.36; Cu -3.57 2.56 0.18; Cu 0.01 -2.11 3.86; Cu 3.62 2.55 0.17; Cu -3.62 -2.33 -1.30; Cu 3.64 -2.33 -1.31; Cu -1.78 -3.09 -2.83; Cu 1.80 -3.08 -2.85; Cu -3.55 0.91 -2.84; Cu 3.58 0.90 -2.84; Cu -1.80 1.87 3.90; Cu 1.82 1.88 3.89; Cu -3.59 0.30 3.03; Cu 3.61 0.31 3.02; Cu -1.77 2.51 -3.65; Cu 1.79 2.51 -3.64; Cu -1.77 0.13 -4.45; Cu 1.79 0.13 -4.45; Cu -3.64 -2.96 1.33; Cu 3.64 -2.97 1.33; Cu -1.76 -3.67 2.97; Cu -1.78 -0.51 4.70; Cu 1.80 -3.64 3.01; Cu 1.80 -0.50 4.71; Cu -3.61 2.72 2.46; Cu 3.63 2.75 2.44; Cu -3.56 3.32 -2.11; Cu 3.59 3.31 -2.11; Cu -3.56 -1.48 -3.67; Cu 3.59 -1.48 -3.68; Cu 0.02 1.74 -5.23; Cu -5.35 -1.45 0.17; Cu 0.01 1.07 5.47; Cu 5.38 1.08 1.32; Cu -3.55 -2.14 3.86; Cu 3.57 -2.12 3.87; Cu 5.39 1.68 -1.26; Cu -5.35 -0.66 -2.10; Cu 0.02 3.49 4.73; Cu 0.01 -3.87 -4.46; Cu -1.77 -2.26 -5.24; Cu 1.79 -2.26 -5.24; Cu -5.36 -1.31 2.44; Cu 0.01 -0.64 -6.05; Cu 0.01 -1.33 6.28; Cu -1.77 -2.92 5.47; Cu 1.79 -2.92 5.48; Cu -3.56 1.74 -5.24; Cu 3.58 1.74 -5.24; Cu -5.36 -3.87 -0.38; Cu -3.57 1.07 5.49; Cu 3.59 1.07 5.49; Cu -5.35 -3.09 -2.89; Cu 3.59 3.51 4.72; Cu -3.58 3.50 4.74; Cu -3.55 -3.87 -4.47; Cu 5.37 1.87 3.91; Cu 3.58 -3.87 -4.48; Cu 5.38 2.51 -3.65; Cu 5.38 0.14 -4.47; Cu -3.56 -0.64 -6.06; Cu -1.78 2.66 6.29; Cu 1.81 2.66 6.29; Cu 3.58 -0.64 -6.06; Cu -1.77 3.36 -6.05; Cu -1.77 0.96 -6.86; Cu 1.80 3.35 -6.05; Cu -5.35 -0.52 4.72; Cu 1.80 0.96 -6.86; Cu -5.37 -3.72 3.05; Cu -1.77 0.26 7.10; Cu 1.80 0.26 7.10; Cu -3.56 -1.34 6.28; Cu 3.58 -1.34 6.29; Cu 0.01 -3.04 -6.86; Cu -5.35 -2.26 -5.26; Cu -1.77 -1.44 -7.62; Cu 1.80 -1.44 -7.62; Cu 0.01 -3.74 7.11; Cu 0.01 2.56 -7.62; Cu 0.01 1.85 7.88; Cu -5.35 -2.93 5.48; Cu -3.55 -3.03 -6.87; Cu 3.58 -3.03 -6.87; Cu -1.77 -2.15 7.88; Cu 1.80 -2.15 7.88; Cu 0.01 0.21 -8.45; Cu 5.37 2.66 6.30; Cu 0.01 -0.56 8.69; Cu 5.37 3.35 -6.06; Cu 5.38 0.97 -6.86; Cu -3.56 -3.74 7.10; Cu -3.56 2.55 -7.61; Cu 3.58 -3.73 7.11; Cu 3.59 2.55 -7.62; Cu -3.56 1.85 7.88; Cu 3.59 1.84 7.89; Cu 5.38 0.25 7.11; Cu -3.56 0.21 -8.46; Cu 3.59 0.21 -8.46; Cu -3.56 -0.56 8.69; Cu -5.35 -1.44 -7.62; Cu 3.59 -0.56 8.70; Cu -1.77 -3.79 -8.46; Cu 1.80 -3.79 -8.46; Cu -1.77 3.44 8.70; Cu 1.80 3.44 8.70; Cu 0.01 -2.21 -9.34; Cu -1.77 1.79 -9.34; Cu 1.80 1.79 -9.34; Cu -1.77 1.03 9.51; Cu 1.80 1.03 9.51; Cu -5.35 -2.15 7.88; Cu 0.01 -2.97 9.51; Cu -1.77 -0.63 -9.88; Cu 1.80 -0.63 -9.88; Cu -3.56 -2.21 -9.34; Cu 3.59 -2.21 -9.34; Cu 0.01 3.37 -9.88; Cu -1.77 -1.39 10.26; Cu 1.80 -1.39 10.26; Cu -3.56 -2.97 9.51; Cu 0.01 2.60 10.26; Cu 3.59 -2.96 9.51; Cu -5.35 -3.79 -8.45; Cu 5.38 3.44 8.70; Cu 5.38 1.79 -9.34; Cu 5.38 1.03 9.51; Cu -3.56 3.37 -9.88; Cu 3.59 3.37 -9.88; Cu 0.01 0.92 -11.02; Cu 0.01 0.23 11.11; Cu -3.56 2.60 10.26; Cu 3.59 2.60 10.26; Cu -5.35 -0.63 -9.88; Cu -1.77 -3.08 -11.02; Cu 1.80 -3.08 -11.02; Cu -3.56 0.92 -11.02; Cu 3.59 0.92 -11.02; Cu -5.35 -1.39 10.26; Cu -3.56 0.23 11.11; Cu 3.59 0.23 11.11; Cu -1.77 -3.76 11.11; Cu 1.80 -3.76 11.11; Cu 0.01 -2.21 12.00; Cu -1.77 1.79 12.00; Cu 1.80 1.79 12.00; Cu -1.77 -0.63 -12.15; Cu 1.80 -0.63 -12.15; Cu 0.01 3.37 -12.15; Cu -5.35 -3.08 -11.02; Cu -3.56 -2.21 12.00; Cu 3.59 -2.21 12.00; Cu -5.35 -3.76 11.11; Cu -3.56 3.37 -12.15; Cu 3.59 3.37 -12.15; Cu 5.38 1.79 12.00; Cu -5.35 -0.63 -12.15"}, "run_times": ["relaxations with the learned potential PET-MAD, which propose the guest's sites, 3 runs (108 to 180 atoms): 96 to 372 s each on 16 vCPUs (AMD EPYC).", "r²SCAN relaxation, 5 runs (108 to 180 atoms): 95 to 452 s each on 8 vCPUs (AMD EPYC).", "r²SCAN single point, with a search for lower electronic states, in the DFT code, 2 runs (108 atoms): 354 to 633 s each on 16 vCPUs (AMD EPYC).", "PBEsol stresses of the perfect crystal, for its lattice, in the DFT code (1 atoms): 4 s on 16 vCPUs (AMD EPYC).", "PBEsol single point, with a search for lower electronic states, in the DFT code, 2 runs (108 atoms): 319 to 601 s each on 8 vCPUs (AMD EPYC).", "RPBE stresses of the perfect crystal, for its lattice, in the DFT code (1 atoms): 5 s on 16 vCPUs (AMD EPYC).", "RPBE single point, with a search for lower electronic states, in the DFT code, 2 runs (108 atoms): 466 to 1,300 s each on 8 vCPUs (AMD EPYC).", "r²SCAN relaxation, 9 runs (180 to 181 atoms): 15 to 30 s each on one H200.", "r²SCAN relaxation, 2 runs (180 atoms): 18 to 26 s each on one H100.", "r²SCAN relaxation (180 atoms): 279 s on 16 vCPUs (AMD EPYC).", "r²SCAN single point, with a search for lower electronic states, in the DFT code, 8 runs (180 to 181 atoms): 38 to 73 s each on one H200.", "PBEsol single point, with a search for lower electronic states, in the DFT code, 4 runs (180 atoms): 28 to 40 s each on one H200.", "RPBE single point, with a search for lower electronic states, in the DFT code, 2 runs (180 atoms): 35 to 42 s each on one H200.", "RPBE single point, with a search for lower electronic states, in the DFT code, 2 runs (180 atoms): 31 to 40 s each on one H100.", "r²SCAN single point, with a search for lower electronic states, in the DFT code, 2 runs (180 atoms): 94 to 100 s each on one H100.", "PBEsol single point, with a search for lower electronic states, in the DFT code (180 atoms): 823 s on 16 vCPUs (AMD EPYC).", "RPBE single point, with a search for lower electronic states, in the DFT code (180 atoms): 585 s on 16 vCPUs (AMD EPYC)."]}